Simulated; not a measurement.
{"material": "epitaxial BaTiO₃ on Si(001), with 0 added O atoms", "what": "A dielectric film's permittivity, and the inverse capacitance of its ideal interface, calculated in r²SCAN+rVV10", "check_against_measurements": "Neither the interface capacitance nor the permittivity was checked against measurements on such a channel. On six capacitors the same method's interface capacitance failed its check, doing worse than guessing. So it is only this model interface's, and shouldn't be taken for a real device's.", "starting_cell": "A slab has 20 Å of the channel, at r²SCAN's lattice from VASP, under 16 Å of the insulator, in a cell of 59 Å² with vacuum on both sides. Hydrogen closes the channel's back, and one of its deep planes is held. The film's crystal is of the Pm-3m type, strained in the plane by -3.8%. The channel's top atoms form rows of dimers, with half a layer of Ba in their troughs, and the film begins and ends with a plane of its alkaline-earth oxide. The interface has no added oxygen, or one O on each atom of a dimer (four a cell), or one within each dimer too (six). Each was started at three shifts. r²SCAN in our DFT code (PAW, 500 eV) relaxed 9 slabs, to 0.04 eV/Å. The lowest sound one with each amount of oxygen is kept. This one is 1.0 eV above the lowest that was kept, in r²SCAN, with oxygen priced where Si and quartz coexist. The runs that made it aren't among those below.", "relaxation": "r²SCAN+rVV10 in our DFT code relaxed that cell again, to 0.01 eV/Å, on r²SCAN's lattice, at which it leaves the channel in slight tension (about 0.6% in Ge), with no spin and with only its lowest 3 Å held. No atom moved more than 0.45 Å. It wasn't searched for unstable modes.", "with_frozen_ions": {"method": "r²SCAN+rVV10, with electrons and then holes drawn in by a charged sheet over the film. The ions are frozen.", "program": "our DFT code", "no_value": "The gate changed the filling of the film's own levels by more than our limit, which is 2% of the added carriers, with both electrons and holes. That says nothing of a real stack's leakage, since this functional's gaps are too narrow and the levels may belong to the film's cut faces."}, "structure": {"about": "As relaxed above.", "cell_in_the_plane_A": [[7.693, 0.0], [0.0, 7.693]], "symbols": "Si Si Si Si Si Si Si Si Si Si Si Si Si Si Si Si Si Si Si Si Si Si Si Si Si Si Si Si Si Si Si Si Si Si Si Si Si Si Si Si Si Si Si Si Si Si Si Si Si Si Si Si Si Si Si Si Si Si Si Si Si Si Si Si H H H H H H H H Ba Ba O O O Ba O Ba Ba Ba Ti Ti O O Ti O Ti O O O O O O O O Ba O Ba Ba Ba Ti Ti O O Ti O Ti O O O O O O O O Ba O Ba Ba Ba Ti Ti O O Ti O Ti O O O O O O O O Ba O Ba Ba Ba", "positions_A": "0.68 3.84 27.81; 0.68 0.00 27.81; 3.16 0.00 27.81; 3.16 3.84 27.81; 0.20 5.77 26.41; 0.20 1.92 26.41; 3.65 5.77 26.41; 3.65 1.92 26.41; 1.92 5.77 24.86; 1.92 1.92 24.86; 5.77 5.77 25.21; 5.77 1.92 25.21; 1.92 3.84 23.56; 1.92 0.00 23.56; 5.77 0.00 23.81; 5.77 3.84 23.81; -0.06 3.84 22.33; -0.06 0.00 22.33; 3.91 0.00 22.33; 3.91 3.84 22.33; -0.04 5.77 20.97; -0.04 1.92 20.97; 3.89 5.77 20.97; 3.89 1.92 20.97; 1.92 5.77 19.66; 1.92 1.92 19.66; 5.77 5.77 19.57; 5.77 1.92 19.57; 1.92 3.84 18.29; 1.92 0.00 18.29; 5.77 0.00 18.23; 5.77 3.84 18.23; 0.01 3.84 16.90; 0.01 0.00 16.90; 3.83 0.00 16.90; 3.83 3.84 16.90; 0.01 5.77 15.54; 0.01 1.92 15.54; 3.84 5.77 15.54; 3.84 1.92 15.54; 1.92 5.77 14.18; 1.92 1.92 14.18; 5.77 5.77 14.19; 5.77 1.92 14.19; 1.92 3.85 12.82; 1.92 0.00 12.82; 5.77 0.00 12.83; 5.77 3.85 12.83; 0.00 3.85 11.47; 0.00 0.00 11.47; 3.85 0.00 11.47; 3.85 3.85 11.47; 0.00 5.77 10.11; 0.00 1.92 10.11; 3.85 5.77 10.11; 3.85 1.92 10.11; 1.92 5.77 8.76; 1.92 1.92 8.76; 5.77 5.77 8.75; 5.77 1.92 8.75; 1.92 3.85 7.41; 1.92 0.00 7.41; 5.77 0.00 7.41; 5.77 3.85 7.41; 0.80 3.85 6.50; 3.05 3.85 6.50; 0.80 0.00 6.50; 3.05 0.00 6.50; 4.64 0.00 6.50; 6.90 0.00 6.50; 4.64 3.85 6.50; 6.90 3.85 6.50; 5.77 5.76 28.80; 5.77 1.92 28.80; 1.92 5.76 44.12; 1.92 1.92 44.12; 5.77 5.76 44.09; 0.08 3.84 44.08; 5.77 1.92 44.09; 0.08 -0.01 44.08; 3.77 3.84 44.08; 3.77 -0.01 44.08; 1.92 5.76 42.02; 1.92 1.92 42.02; 1.92 3.84 42.13; 1.92 -0.01 42.13; 5.77 5.76 42.24; -0.02 5.76 42.10; 5.77 1.92 42.24; -0.02 1.92 42.10; 5.77 3.84 42.07; 5.77 -0.01 42.07; 3.86 5.76 42.10; 3.86 1.92 42.10; 1.92 5.76 40.12; 1.92 1.92 40.12; 5.77 5.76 39.86; 0.02 3.84 39.97; 5.77 1.92 39.86; 0.02 -0.01 39.97; 3.82 3.84 39.97; 3.82 -0.01 39.97; 1.92 5.76 37.75; 1.92 1.92 37.75; 1.92 3.84 37.95; 1.92 -0.01 37.95; 5.77 5.76 38.03; -0.01 5.76 37.88; 5.77 1.92 38.03; -0.01 1.92 37.88; 5.77 3.84 37.81; 5.77 -0.01 37.81; 3.85 5.76 37.88; 3.85 1.92 37.88; 1.92 5.76 35.91; 1.92 1.92 35.91; 5.77 5.76 35.60; -0.02 3.84 35.77; 5.77 1.92 35.60; -0.02 -0.01 35.77; 3.86 3.84 35.77; 3.86 -0.01 35.77; 1.92 5.76 33.56; 1.92 1.92 33.56; 1.92 3.84 33.76; 1.92 -0.01 33.76; 5.77 5.76 33.73; 0.00 5.76 33.65; 5.77 1.92 33.73; 0.00 1.92 33.65; 5.77 3.84 33.54; 5.77 -0.01 33.54; 3.85 5.76 33.65; 3.85 1.92 33.65; 1.92 5.76 31.75; 1.92 1.92 31.75; 5.77 5.76 31.36; 0.01 3.84 31.61; 5.77 1.92 31.36; 0.01 -0.01 31.61; 3.83 3.84 31.61; 3.83 -0.01 31.61"}, "run_times": ["r²SCAN+rVV10 relaxation of the stack in our DFT code (142 atoms): 825 s on 16 vCPUs (AMD EPYC).", "r²SCAN+rVV10 gating of the stack in our DFT code, with no result: 474 s on 32 vCPUs (AMD EPYC).", "r²SCAN+rVV10 gating of the stack with frozen ions in our DFT code (142 atoms): 385 s on 32 vCPUs (AMD EPYC)."]}